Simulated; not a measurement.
{"formula": "Tl2PbBr4", "space_group": "Pbam", "property": "Bader charges", "method": {"name": "r²SCAN+rVV10, with Bader's analysis of the density", "program": "our DFT code", "known_error": "In our tests on over 100 crystals, our DFT code's and VASP's mean charges of an element differed by 0.01 e in the median, and by about 0.3 e at most, in perchlorates, where our DFT code's match a calculation with all the electrons."}, "notes": ["A Bader charge is not an oxidation state: in a salt it's usually smaller, and in an alloy it also counts how the atoms share the space.", "Our own script averages the atoms' charges, and gives any maximum of the density on a bond between two like atoms of a non-metal or metalloid to those atoms.", "The values leave out spin–orbit coupling.", "The remaining notes are on the crystal's structure and ground state.", "Without spin–orbit coupling, the gap in r²SCAN+rVV10 of a halide of Tl or Pb is typically about 10% too narrow.", "With spin–orbit coupling a gap in r²SCAN+rVV10 is usually too narrow, so it needn't be nearer the real one than the gap without."], "structure": {"cell": {"a": 8.361, "b": 13.059, "c": 4.563}, "sites": [["Tl", "4g", 0.089, 0.3193, 0], ["Pb", "2b", 0, 0, 0.5], ["Br", "4g", 0.2265, 0.0582, 0], ["Br", "4h", 0.1349, 0.7878, 0.5]], "relaxed_in": "r²SCAN+rVV10", "starting_structure": "a guess, made by putting other elements into another crystal's structure, and relaxing or resizing it with learned potentials"}, "values": {"mean_charges_e": {"Tl": 0.69, "Pb": 1.2, "Br": -0.65}, "mean_basin_volumes_Å3": {"Tl": 32.2, "Pb": 25.5, "Br": 37.8}}, "ground_state": {"method": "r²SCAN+rVV10", "program": "our DFT code", "energy_above_hull_meV_per_atom": 27, "magnetic_order": "none"}, "notes_on_the_results": {"notes": ["The basins leave out 3% of the cell, where the density is under 0.001 electrons per bohr³."]}, "run_times": {"this_property": ["Our DFT code, r²SCAN+rVV10 single point with Bader charges (14 atoms, 72 k-points): 61 s on 4 vCPUs (Intel Xeon)."]}}